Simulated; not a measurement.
{"material": "Pnma Cr₃C(010) on P4mm BaTiO₃(110)", "family": "metals on semiconductors and insulators", "design": {"substrate": "BaTiO3", "film": "Cr3C", "fit": 1}, "method": "One abrupt interface between two stoichiometric slabs in vacuum, at 0 K, with the film strained to the substrate. Indices are on the axes of each space group's standard setting. Each crystal was relaxed beforehand in r²SCAN+rVV10 in VASP. The learned potential PET-MAD ranked its faces and endings, and with D3 chose the arrangement, and but for magnetic metals and some other magnets set the film's thinning and inner displacements and each slab's far face, which DFT holds as they are. r²SCAN+rVV10 in our DFT code (PAW, 480 eV, dipole correction) relaxed up to 6 Å on each side of the interface, and the same atoms of each slab alone, for up to three pairs of endings. The values are those of the pair with the highest work of separation less the cost of its two cuts, which is the potential's less what the bare slabs gain in DFT. Band edges are those of the unstrained bulk crystals in HSE06, plus any spin–orbit shift from r²SCAN in VASP, lined up by the atoms' potentials in each slab's middle, and followed to the interface along any field there.", "check_against_measurements": {"summary": "The barriers were compared with published measurements on 249 pairs, whatever face was measured and with a pair's two barriers related by its measured gap, and were 0.45 eV off for electrons and 0.53 for holes (root mean square), with the largest misses on wide gaps. Their differences between two substrates under one metal beat predicting none, though for electrons only narrowly without the gaps of over 5 eV, but those between two metals on one substrate didn't: they were 0.44 eV off against 0.38, though 70% of those measured at 0.2 eV or more had the right sign. The works were compared with those of 62 pairs, mostly from liquid drops on ceramics or glass and then raised by 28% (the median by which the solid metals' calculated surface energies exceed their liquids' measured surface tensions), and were 0.76 J/m² too high on average, most of all on nitrides, SiC and diamond, and their differences were worse than predicting none (1.04 against 0.54 J/m²). The dipole is unchecked. Where two metals' barriers were calculated to differ by 0.65 eV or more, the measured difference was typically a third of that, so a ranking of metals is the calculation's, and may not hold in real contacts. The 25 electron barriers that were calculated at 0.6 eV or less, with 1.5 eV or more for holes, were 0.5 eV too low on average. About a fifth of the library was added after this comparison: most of its magnets, ordered alloys and semimetals, every crystal of over 24 atoms, and those with Pr, Nd or a noble gas. Eleven electron barriers with those metals, seven of them Cr's, were then 0.77 eV off, or 0.43 without Cr on BN, which was 2.2 eV too low. Three more were stopped unfinished.", "properties": {"electron barrier": {"bar": "missed, with an error in a change of substrate of 0.63 eV, against a bar of 0.40 and 1.31 for predicting no change", "least_change_taken_as_resolved": "0.65 eV"}, "hole barrier": {"bar": "missed, with an error in a change of substrate of 0.80 eV, against a bar of 0.40 and 1.71 for predicting no change", "least_change_taken_as_resolved": "0.8 eV"}}, "failed": {"a barrier's change between two metals on one substrate": "an error of 0.44 eV, against a bar of 0.40 and 0.38 for predicting no change", "work of separation": "an error in a change of 1.04 J/m², against a bar of 0.45 and 0.54 for predicting no change"}}, "known_limit": "Against measurements of liquid metals on crystals with a gap, this method's works of separation did worse than predicting no change. They are those of ideal, clean faces, and can be many times the measured ones, above all on diamond, SiC and nitrides.", "warnings": ["Nothing tests how far the two crystals would react in time, or whether this interface could be grown. Other faces, endings or oxygen contents can give very different values."], "caution": "Some of these results are doubtful; see the notes after them.", "substrate": {"formula": "BaTiO3", "space_group": "P4mm", "lattice_lengths_A": [3.976, 3.976, 4.038], "face": "(110)", "cells_in_the_ending": 1, "outer_planes_before_relaxing": "O, BaTiO at 1.4 Å, O₂ at 2.8 Å (the cut goes through a plane of O₂, and leaves it partly filled, with O)", "on_the_relaxed_bare_face": "each element's outermost atom lies at a depth of 0.0 Å for O, 1.0 Å for Ba and 1.2 Å for Ti", "hse06_gap_eV": 3.28, "r2scan_rvv10_gap_without_spin_orbit_coupling_eV": 2.21, "spin_orbit_coupling_included": true, "bare_ionisation_energy_eV": 6.91, "bare_electron_affinity_eV": 3.62}, "film": {"formula": "Cr3C", "space_group": "Pnma", "lattice_lengths_A": [5.187, 6.558, 4.47], "face": "(010)", "cells_in_the_ending": 1, "outer_planes_before_relaxing": "Cr₂, Cr₂ at 0.7 Å, Cr₂C₂ at 2.0 Å", "on_the_relaxed_bare_face": "each element's outermost atom lies at a depth of 0.0 Å for Cr and 1.9 Å for C", "note": "The lattice lengths are the unstrained crystal's, and the bare levels the strained film's.", "bare_work_function_eV": 4.76}, "fit": "4 cells of Cr₃C(010) on 4 of BaTiO₃(110), with [101] along [1-11], in 90.8 Å² and 268 atoms; the film is strained by +1.7% and −3.7% in the plane and +1.6% along its normal", "values": {"electron_barrier_eV": 0.08, "hole_barrier_eV": 3.2, "work_of_separation_J_per_m2": 2.6, "shortest_distance_across_A": 1.81, "interface_dipole_eV": 1.06}, "standard_errors": {"electron_barrier_eV": 0.2, "hole_barrier_eV": 0.2, "interface_dipole_eV": 0.2}, "definitions": {"electron_barrier_eV": "The substrate's conduction edge less the Fermi level.", "hole_barrier_eV": "The Fermi level less the substrate's valence edge.", "work_of_separation_J_per_m2": "The energy to part the interface into two relaxed slabs, with the film still strained.", "shortest_distance_across_A": "The shortest distance between an atom of the substrate and one of the film.", "interface_dipole_eV": "How far joining raises the film's levels against the substrate's, from where a common vacuum level puts them.", "standard_errors": "Rough allowances for tied endings, a field in a slab, charge in r²SCAN's bands or a semimetal's gap on the k-mesh. They aren't statistical, and leave out the method's own error."}, "search": ["the learned potential PET-MAD, with D3's dispersion, relaxed 48 placings of 3 pairs of endings, and has a work of separation of 2.56 J/m² for this one", "BaTiO₃ ends, before relaxing and in one cell of its face, in O, BaTiO at 1.4 Å, O₂ at 2.8 Å (the cut goes through a plane of O₂, and leaves it partly filled, with O)", "Cr₃C ends, before relaxing and in one cell of its face, in Cr₂, Cr₂ at 0.7 Å, Cr₂C₂ at 2.0 Å"], "other_endings": ["in the same DFT with Cr₃C ending in Cr₂, Cr₂C₂ at 1.3 Å, Cr₂ at 2.6 Å, which ranks 0.69 J/m² behind: electron barrier 0.06 eV, hole barrier 3.23 eV, dipole +0.60 eV and work of separation 2.23 J/m², with a bare work function of 4.28 eV for Cr₃C and Cr–O nearest across (its joined cell's furthest atom, of O, moved 0.86 Å; less sure, for charge in r²SCAN's own bands)", "in the same DFT with Cr₃C ending in Cr₂C₂, Cr₂ at 1.3 Å, Cr₂ at 2.0 Å, which ranks 0.92 J/m² behind: electron barrier 0.02 eV, hole barrier 3.27 eV, dipole +0.39 eV and work of separation 1.70 J/m², with a bare work function of 4.03 eV for Cr₃C and Cr–O nearest across (its joined cell's furthest atom, of O, moved 2.55 Å; less sure, for charge in r²SCAN's own bands and a rearranged joined cell)"], "bonding": "shortest distance across 1.81 Å (Cr–O, the film's atom first); contacts within 1.17 times their covalent radii and 0.7 Å of both atoms' shortest: Cr–O 15.4 per nm² at 1.81–2.15 Å, Cr–Ti 2.2 per nm² at 2.76–3.48 Å, Cr–Ba 2.2 per nm² at 3.46–3.67 Å", "structure": {"cell_A": [[4.038, 5.623, 0.0], [-12.114, 5.623, 0.0], [0.0, 0.0, 46.08]], "symbols": "O Ba Ti O O O Ba Ti O O O Ba Ti O O O Ba Ti O O O Ba Ti O O O Ba Ti O O O Ba Ti O O O Ba Ti O O O Ba Ti O O O Ba Ti O O O Ba Ti O O O Ba Ti O O O Ba Ti O O O Ba Ti O O O Ba Ti O O O Ba Ti O O O Ba Ti O O O Ba Ti O O O Ba Ti O O O Ba Ti O O O Ba Ti O O O Ba Ti O O O Ba Ti O O O Ba Ti O O O Ba Ti O O O Ba Ti O O O Ba Ti O O O Ba Ti O O Cr Cr C C Cr Cr Cr Cr Cr Cr C C Cr Cr Cr Cr Cr Cr C C Cr Cr Cr Cr Cr Cr C C Cr Cr Cr Cr Cr Cr C C Cr Cr Cr Cr Cr Cr C C Cr Cr Cr Cr Cr Cr C C Cr Cr Cr Cr Cr Cr C C Cr Cr Cr Cr Cr Cr C C Cr Cr Cr Cr Cr Cr C C Cr Cr Cr Cr Cr Cr C C Cr Cr Cr Cr Cr Cr C C Cr Cr Cr Cr Cr Cr C C Cr Cr Cr Cr Cr Cr C C Cr Cr Cr Cr Cr Cr C C Cr Cr Cr Cr Cr Cr C C Cr Cr Cr Cr", "substrate_atoms": 140, "positions_from_the_learned_potential_A": [[-6.1, 7.02, 6.89], [-8.08, 5.62, 7.91], [-6.02, 8.22, 8.15], [-4.11, 8.55, 8.07], [-6.12, 9.98, 9.39], [-6.09, 7.08, 9.56], [-8.06, 8.41, 10.91], [-5.97, 5.54, 10.86], [-4.13, 5.61, 10.86], [-6.1, 7.03, 12.29], [-6.1, 9.84, 12.29], [-8.06, 5.62, 13.69], [-5.99, 8.43, 13.69], [-4.12, 8.43, 13.69], [-6.1, 9.84, 15.1], [-6.1, 7.03, 15.1], [-8.06, 8.43, 16.51], [-5.99, 5.62, 16.51], [-4.12, 5.62, 16.51], [-6.1, 7.03, 17.91], [-6.1, 9.84, 17.91], [-8.06, 5.62, 19.32], [-5.99, 8.43, 19.32], [-4.12, 8.43, 19.32], [-6.09, 9.82, 20.79], [-6.09, 7.01, 20.78], [-8.04, 8.44, 22.14], [-6.02, 5.66, 22.14], [-4.1, 5.6, 22.16], [-6.06, 6.97, 23.6], [-6.08, 9.77, 23.77], [-8.12, 5.66, 24.85], [-6.06, 8.45, 25.14], [-4.0, 8.46, 25.26], [-6.25, 6.57, 26.49], [-2.06, 7.02, 6.89], [-4.04, 5.62, 7.91], [-1.98, 8.22, 8.15], [-4.11, 2.93, 8.07], [-6.12, 4.35, 9.39], [-2.05, 7.08, 9.56], [-4.02, 8.41, 10.91], [-1.93, 5.54, 10.86], [-0.09, 5.61, 10.86], [-2.06, 7.03, 12.29], [-6.1, 4.22, 12.29], [-4.03, 5.62, 13.69], [-5.99, 2.81, 13.69], [-4.12, 2.81, 13.69], [-6.1, 4.22, 15.1], [-2.06, 7.03, 15.1], [-4.03, 8.43, 16.51], [-1.95, 5.62, 16.51], [-0.08, 5.62, 16.51], [-2.06, 7.03, 17.91], [-6.1, 4.22, 17.91], [-4.03, 5.62, 19.32], [-5.99, 2.81, 19.32], [-4.12, 2.81, 19.32], [-6.11, 4.19, 20.79], [-2.07, 7.0, 20.76], [-4.03, 8.45, 22.19], [-2.01, 5.66, 22.1], [-0.06, 5.6, 22.11], [-2.08, 6.99, 23.55], [-6.1, 4.18, 23.71], [-4.04, 5.7, 24.87], [-5.97, 2.82, 25.06], [-4.06, 2.85, 24.95], [-1.75, 6.7, 26.32], [-10.14, 7.02, 6.89], [-8.08, 11.24, 7.91], [-10.05, 8.22, 8.15], [-8.15, 8.55, 8.07], [1.96, 4.35, 9.39], [-10.13, 7.08, 9.56], [0.02, 2.79, 10.91], [-10.01, 5.54, 10.86], [-8.17, 5.61, 10.86], [-10.14, 7.03, 12.29], [1.97, 4.22, 12.29], [-12.1, 5.62, 13.69], [-10.03, 8.43, 13.69], [-8.16, 8.43, 13.69], [1.97, 4.22, 15.1], [-10.14, 7.03, 15.1], [0.01, 2.81, 16.51], [-10.03, 5.62, 16.51], [-8.16, 5.62, 16.51], [-10.14, 7.03, 17.91], [1.97, 4.22, 17.91], [-12.1, 5.62, 19.32], [-10.03, 8.43, 19.32], [-8.16, 8.43, 19.32], [2.0, 4.18, 20.77], [-10.12, 6.99, 20.77], [-0.03, 2.83, 22.1], [-10.08, 5.63, 22.05], [-8.16, 5.61, 22.16], [-10.15, 7.03, 23.56], [2.03, 4.22, 23.63], [0.0, 0.01, 24.91], [-10.11, 8.39, 24.8], [-8.13, 8.41, 25.13], [-10.11, 7.26, 26.38], [-2.06, 1.4, 6.89], [-0.0, 5.62, 7.91], [-1.98, 2.59, 8.15], [-0.07, 2.93, 8.07], [-2.08, 4.35, 9.39], [-2.05, 1.46, 9.56], [-4.02, 2.79, 10.91], [2.1, 5.54, 10.86], [3.95, 5.61, 10.86], [-2.06, 1.41, 12.29], [-2.06, 4.22, 12.29], [0.01, 5.62, 13.69], [-1.95, 2.81, 13.69], [-0.08, 2.81, 13.69], [-2.06, 4.22, 15.1], [-2.06, 1.41, 15.1], [-4.03, 2.81, 16.51], [2.09, 5.62, 16.51], [3.95, 5.62, 16.51], [-2.06, 1.41, 17.91], [-2.06, 4.22, 17.91], [0.01, 5.62, 19.32], [-1.95, 2.81, 19.32], [-0.08, 2.81, 19.32], [-2.07, 4.19, 20.77], [-2.03, 1.37, 20.73], [-4.05, 2.82, 22.14], [2.07, 5.68, 22.09], [-8.1, 11.21, 22.14], [-1.99, 1.41, 23.47], [-2.07, 4.16, 23.66], [-0.06, 5.47, 24.72], [-2.14, 2.78, 25.03], [0.02, 2.81, 25.17], [-2.43, 1.15, 26.0], [-3.99, 7.08, 39.19], [-5.73, 3.11, 39.19], [-7.08, 5.4, 39.14], [-4.15, 4.38, 39.15], [-5.41, 5.39, 38.12], [-7.74, 3.85, 38.13], [-2.49, 7.58, 37.25], [-4.18, 3.46, 37.26], [-3.96, 5.8, 36.01], [-6.29, 4.25, 36.03], [-0.89, 7.67, 36.0], [-3.77, 8.45, 35.99], [-4.2, 3.47, 34.71], [-2.46, 7.58, 34.71], [-7.74, 3.82, 33.97], [-5.44, 5.35, 33.96], [-3.96, 7.08, 32.67], [-5.66, 3.04, 32.67], [-7.02, 5.25, 32.67], [-4.13, 4.5, 32.67], [-5.43, 5.35, 31.38], [-7.76, 3.8, 31.42], [-2.5, 7.55, 30.57], [-4.17, 3.5, 30.6], [-3.94, 5.94, 29.19], [-6.39, 4.1, 29.32], [-0.85, 7.74, 29.33], [-3.86, 8.19, 29.11], [-4.06, 3.59, 28.09], [-2.3, 7.66, 27.91], [-3.84, 9.08, 27.1], [-5.8, 4.86, 27.38], [2.07, 4.27, 39.19], [-11.78, 5.92, 39.19], [-1.02, 2.59, 39.14], [-10.2, 7.19, 39.15], [0.64, 2.58, 38.12], [-1.68, 1.04, 38.13], [-8.54, 10.39, 37.25], [-10.24, 6.27, 37.26], [2.1, 2.99, 36.01], [-0.23, 1.44, 36.03], [-6.94, 10.48, 36.0], [2.29, 5.64, 35.99], [-10.26, 6.29, 34.71], [-8.52, 10.39, 34.71], [-1.69, 1.01, 33.97], [0.62, 2.54, 33.96], [2.1, 4.27, 32.67], [-11.72, 5.85, 32.67], [-0.96, 2.43, 32.67], [-10.19, 7.31, 32.67], [0.63, 2.53, 31.4], [-1.68, 0.99, 31.41], [-8.53, 10.3, 30.67], [-10.22, 6.24, 30.67], [2.11, 2.99, 29.3], [-0.14, 1.32, 29.35], [-6.96, 10.55, 29.37], [2.31, 5.48, 29.42], [-10.21, 6.4, 28.02], [-8.5, 10.18, 28.12], [-1.67, 0.81, 27.59], [0.42, 2.79, 27.14], [-2.98, 2.86, 39.19], [-0.68, 4.51, 39.19], [-2.03, 6.8, 39.14], [0.9, 5.78, 39.15], [-0.37, 6.8, 38.12], [-2.69, 5.26, 38.13], [-1.48, 3.36, 37.25], [0.87, 4.87, 37.26], [-2.95, 1.58, 36.01], [-1.24, 5.66, 36.03], [0.12, 3.45, 36.0], [-2.76, 4.23, 35.99], [0.84, 4.88, 34.71], [-1.46, 3.36, 34.71], [-2.7, 5.23, 33.97], [-0.39, 6.75, 33.96], [-2.95, 2.87, 32.67], [-0.61, 4.45, 32.67], [-1.97, 6.65, 32.67], [0.92, 5.91, 32.67], [-0.39, 6.78, 31.41], [-2.71, 5.26, 31.38], [-1.48, 3.32, 30.63], [0.84, 4.8, 30.64], [-2.94, 1.46, 29.42], [-1.19, 5.71, 29.31], [0.11, 3.31, 29.4], [-2.72, 4.35, 29.43], [0.78, 4.73, 28.11], [-1.54, 3.24, 28.15], [-2.31, 5.25, 27.49], [0.06, 7.17, 27.31], [-9.03, 5.67, 39.19], [-6.74, 7.33, 39.19], [-8.09, 9.61, 39.14], [-5.16, 8.59, 39.15], [-6.42, 9.61, 38.12], [-8.75, 8.07, 38.13], [-7.53, 6.18, 37.25], [-5.19, 7.68, 37.26], [-9.01, 4.39, 36.01], [-7.3, 8.47, 36.03], [-5.93, 6.26, 36.0], [-8.81, 7.04, 35.99], [-5.21, 7.69, 34.71], [-7.51, 6.17, 34.71], [-8.75, 8.04, 33.97], [-6.45, 9.56, 33.96], [-9.01, 5.68, 32.67], [-6.67, 7.26, 32.67], [-8.03, 9.46, 32.67], [-5.14, 8.72, 32.67], [-6.43, 9.54, 31.4], [-8.76, 8.02, 31.4], [-7.54, 6.09, 30.61], [-5.21, 7.62, 30.57], [-9.01, 4.27, 29.33], [-7.29, 8.42, 29.34], [-5.96, 6.12, 29.36], [-8.82, 7.03, 29.4], [-5.54, 7.59, 27.94], [-7.64, 6.08, 28.12], [-8.46, 8.24, 27.09], [-6.2, 9.83, 27.5]], "relaxed_positions_A": [[-6.1, 7.02, 6.89], [-8.08, 5.62, 7.91], [-6.02, 8.22, 8.15], [-4.11, 8.55, 8.07], [-6.12, 9.98, 9.39], [-6.09, 7.08, 9.56], [-8.06, 8.41, 10.91], [-5.97, 5.54, 10.86], [-4.13, 5.61, 10.86], [-6.1, 7.03, 12.29], [-6.1, 9.84, 12.29], [-8.06, 5.62, 13.69], [-5.99, 8.43, 13.69], [-4.12, 8.43, 13.69], [-6.1, 9.84, 15.1], [-6.1, 7.03, 15.1], [-8.06, 8.43, 16.51], [-5.99, 5.62, 16.51], [-4.12, 5.62, 16.51], [-6.1, 7.03, 17.91], [-6.1, 9.84, 17.91], [-8.06, 5.62, 19.32], [-5.99, 8.43, 19.32], [-4.12, 8.43, 19.32], [-6.08, 9.82, 20.79], [-6.1, 7.03, 20.78], [-8.03, 8.43, 22.15], [-6.05, 5.65, 22.14], [-4.09, 5.61, 22.15], [-6.07, 7.01, 23.64], [-6.07, 9.8, 23.82], [-8.11, 5.67, 24.88], [-6.03, 8.44, 25.14], [-4.01, 8.46, 25.31], [-6.14, 6.57, 26.57], [-2.06, 7.02, 6.89], [-4.04, 5.62, 7.91], [-1.98, 8.22, 8.15], [-4.11, 2.93, 8.07], [-6.12, 4.35, 9.39], [-2.05, 7.08, 9.56], [-4.02, 8.41, 10.91], [-1.93, 5.54, 10.86], [-0.09, 5.61, 10.86], [-2.06, 7.03, 12.29], [-6.1, 4.22, 12.29], [-4.03, 5.62, 13.69], [-5.99, 2.81, 13.69], [-4.12, 2.81, 13.69], [-6.1, 4.22, 15.1], [-2.06, 7.03, 15.1], [-4.03, 8.43, 16.51], [-1.95, 5.62, 16.51], [-0.08, 5.62, 16.51], [-2.06, 7.03, 17.91], [-6.1, 4.22, 17.91], [-4.03, 5.62, 19.32], [-5.99, 2.81, 19.32], [-4.12, 2.81, 19.32], [-6.1, 4.2, 20.78], [-2.07, 7.02, 20.75], [-4.05, 8.45, 22.17], [-2.04, 5.65, 22.09], [-0.03, 5.62, 22.12], [-2.09, 7.03, 23.57], [-6.13, 4.2, 23.68], [-4.05, 5.68, 24.86], [-5.96, 2.81, 24.98], [-4.06, 2.86, 24.82], [-1.75, 6.75, 26.36], [-10.14, 7.02, 6.89], [-8.08, 11.24, 7.91], [-10.05, 8.22, 8.15], [-8.15, 8.55, 8.07], [1.96, 4.35, 9.39], [-10.13, 7.08, 9.56], [0.02, 2.79, 10.91], [-10.01, 5.54, 10.86], [-8.17, 5.61, 10.86], [-10.14, 7.03, 12.29], [1.97, 4.22, 12.29], [-12.1, 5.62, 13.69], [-10.03, 8.43, 13.69], [-8.16, 8.43, 13.69], [1.97, 4.22, 15.1], [-10.14, 7.03, 15.1], [0.01, 2.81, 16.51], [-10.03, 5.62, 16.51], [-8.16, 5.62, 16.51], [-10.14, 7.03, 17.91], [1.97, 4.22, 17.91], [-12.1, 5.62, 19.32], [-10.03, 8.43, 19.32], [-8.16, 8.43, 19.32], [2.0, 4.19, 20.77], [-10.12, 7.01, 20.76], [-0.03, 2.82, 22.08], [-10.1, 5.63, 22.06], [-8.14, 5.62, 22.18], [-10.15, 7.04, 23.57], [2.03, 4.23, 23.65], [-0.01, 0.01, 24.93], [-10.13, 8.39, 24.82], [-8.14, 8.41, 25.17], [-10.13, 7.2, 26.4], [-2.06, 1.4, 6.89], [-0.0, 5.62, 7.91], [-1.98, 2.59, 8.15], [-0.07, 2.93, 8.07], [-2.08, 4.35, 9.39], [-2.05, 1.46, 9.56], [-4.02, 2.79, 10.91], [2.1, 5.54, 10.86], [3.95, 5.61, 10.86], [-2.06, 1.41, 12.29], [-2.06, 4.22, 12.29], [0.01, 5.62, 13.69], [-1.95, 2.81, 13.69], [-0.08, 2.81, 13.69], [-2.06, 4.22, 15.1], [-2.06, 1.41, 15.1], [-4.03, 2.81, 16.51], [2.09, 5.62, 16.51], [3.95, 5.62, 16.51], [-2.06, 1.41, 17.91], [-2.06, 4.22, 17.91], [0.01, 5.62, 19.32], [-1.95, 2.81, 19.32], [-0.08, 2.81, 19.32], [-2.06, 4.2, 20.76], [-2.03, 1.38, 20.73], [-4.07, 2.81, 22.1], [2.04, 5.64, 22.07], [-8.08, 11.22, 22.15], [-1.95, 1.45, 23.5], [-2.05, 4.21, 23.62], [-0.06, 5.48, 24.77], [-2.14, 2.75, 24.88], [0.02, 2.82, 25.22], [-2.51, 1.27, 26.04], [-3.95, 7.13, 39.27], [-5.69, 3.15, 39.27], [-7.04, 5.44, 39.22], [-4.11, 4.42, 39.22], [-5.37, 5.44, 38.2], [-7.7, 3.9, 38.2], [-2.45, 7.63, 37.33], [-4.14, 3.51, 37.34], [-3.92, 5.84, 36.09], [-6.25, 4.3, 36.11], [-0.85, 7.71, 36.08], [-3.73, 8.5, 36.07], [-4.16, 3.52, 34.78], [-2.42, 7.62, 34.79], [-7.7, 3.87, 34.04], [-5.4, 5.39, 34.04], [-3.92, 7.13, 32.75], [-5.62, 3.09, 32.74], [-6.98, 5.29, 32.75], [-4.09, 4.55, 32.75], [-5.37, 5.38, 31.44], [-7.74, 3.89, 31.49], [-2.47, 7.65, 30.65], [-4.13, 3.53, 30.71], [-3.87, 5.99, 29.31], [-6.32, 4.18, 29.38], [-0.86, 7.81, 29.4], [-3.81, 8.32, 29.23], [-4.02, 3.61, 28.19], [-2.35, 7.68, 27.97], [-3.74, 9.13, 27.13], [-5.79, 4.81, 27.37], [2.11, 4.31, 39.27], [-11.74, 5.97, 39.27], [-0.98, 2.63, 39.22], [-10.16, 7.23, 39.22], [0.68, 2.62, 38.2], [-1.64, 1.09, 38.2], [-8.5, 10.44, 37.33], [-10.2, 6.32, 37.34], [2.14, 3.03, 36.09], [-0.19, 1.49, 36.11], [-6.9, 10.52, 36.08], [2.33, 5.68, 36.07], [-10.22, 6.33, 34.78], [-8.48, 10.43, 34.79], [-1.65, 1.06, 34.04], [0.66, 2.58, 34.04], [2.14, 4.32, 32.75], [-11.68, 5.9, 32.74], [-0.92, 2.48, 32.75], [-10.15, 7.36, 32.75], [0.67, 2.54, 31.48], [-1.65, 1.06, 31.48], [-8.49, 10.39, 30.73], [-10.19, 6.25, 30.77], [2.17, 2.95, 29.39], [-0.07, 1.36, 29.38], [-6.93, 10.59, 29.41], [2.35, 5.65, 29.53], [-10.17, 6.42, 28.1], [-8.56, 10.22, 28.19], [-1.75, 0.95, 27.66], [0.5, 2.83, 27.24], [-2.94, 2.91, 39.27], [-0.64, 4.56, 39.27], [-1.99, 6.85, 39.22], [0.94, 5.83, 39.22], [-0.33, 6.84, 38.2], [-2.65, 5.31, 38.2], [-1.44, 3.41, 37.33], [0.9, 4.91, 37.34], [-2.91, 1.63, 36.09], [-1.2, 5.7, 36.11], [0.16, 3.49, 36.08], [-2.72, 4.28, 36.07], [0.88, 4.93, 34.78], [-1.42, 3.4, 34.79], [-2.66, 5.27, 34.04], [-0.35, 6.8, 34.04], [-2.91, 2.91, 32.75], [-0.57, 4.49, 32.74], [-1.93, 6.7, 32.75], [0.96, 5.95, 32.75], [-0.35, 6.79, 31.48], [-2.68, 5.33, 31.44], [-1.41, 3.38, 30.71], [0.91, 4.84, 30.71], [-2.91, 1.58, 29.51], [-1.15, 5.78, 29.37], [0.22, 3.32, 29.5], [-2.67, 4.38, 29.53], [0.81, 4.83, 28.27], [-1.41, 3.32, 28.23], [-2.34, 5.28, 27.56], [0.02, 7.22, 27.39], [-9.0, 5.72, 39.27], [-6.7, 7.37, 39.27], [-8.05, 9.66, 39.22], [-5.12, 8.64, 39.22], [-6.38, 9.65, 38.2], [-8.71, 8.12, 38.2], [-7.5, 6.22, 37.33], [-5.15, 7.72, 37.34], [-8.97, 4.44, 36.09], [-7.26, 8.52, 36.11], [-5.89, 6.31, 36.08], [-8.77, 7.09, 36.07], [-5.17, 7.74, 34.78], [-7.47, 6.22, 34.79], [-8.71, 8.09, 34.04], [-6.41, 9.61, 34.04], [-8.97, 5.72, 32.75], [-6.63, 7.3, 32.74], [-7.99, 9.51, 32.75], [-5.1, 8.76, 32.75], [-6.39, 9.58, 31.46], [-8.73, 8.09, 31.46], [-7.47, 6.16, 30.73], [-5.16, 7.7, 30.67], [-8.93, 4.39, 29.34], [-7.28, 8.47, 29.45], [-5.9, 6.19, 29.5], [-8.78, 6.97, 29.51], [-5.45, 7.62, 28.03], [-7.51, 6.2, 28.2], [-8.52, 8.28, 27.11], [-6.31, 9.7, 27.59]], "largest_force_eV_per_A": 0.078}, "notes_on_the_results": {"warnings": ["BaTiO₃'s bare levels, and so the dipole, are those of its partly filled plane, and may be far from a real surface's. So may the line-up, where the crystals hardly bond.", "The Fermi level has reached r²SCAN's own conduction band, whose carriers hold it back, so the barriers are less sure. The edges are read just behind the relaxed atoms."]}, "run_times": ["structure search with the learned potential PET-MAD and D3 (268 atoms): 1,275 s on 16 vCPUs (AMD EPYC).", "r²SCAN+rVV10 potentials and edges of a bulk crystal in our DFT code (5 atoms): 7 s on 16 vCPUs (Intel Xeon).", "HSE06 band edges of a bulk crystal in our DFT code (5 atoms): 14 s on 16 vCPUs (Intel Xeon).", "r²SCAN+rVV10 relaxation of a slab in our DFT code, 8 runs (128 to 268 atoms): 231 to 4,463 s each on 16 vCPUs (Intel Xeon).", "r²SCAN+rVV10 single point of a slab in our DFT code, 3 runs (268 atoms): 613 to 1,278 s each on 60 vCPUs (Intel Xeon).", "r²SCAN+rVV10 single point of a slab in our DFT code, 4 runs (128 to 140 atoms): 283 to 650 s each on 16 vCPUs (Intel Xeon)."]}